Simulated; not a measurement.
{"series": "Diffusion of F as an interstitial along grain boundaries of IrAl (CsCl type)", "what_changes": "the boundary", "about": "These values are gathered from the members' own records, and the series may have further members that aren't given here. A pair of members is compared in the methods that have both. The methods disagree on it if two put it in opposite orders, each by more than any stated margin, and it's otherwise too close to tell if one is within that margin. Signs are counted likewise. A percentage is null where the mean size is within the margin. Agreement between methods doesn't show that they're right.", "quantities": [{"quantity": "migration barrier in the easiest direction, in eV", "methods_and_checks": ["r²SCAN forms and saddles in the DFT code, from a learned potential's search, with the other methods as single points on those structures, scaled to their own lattices. They're at 0 K, with one defect in a small periodic cell. Each migration barrier counts from the lowest state in its own cell, so a boundary that binds the mover can have a higher one than the crystal and still carry more. A migration barrier leaves out the cost of forming the defect. Antisites weren't sought beside a guest, while one of the host's own defects stands for any small group that was found with that atom less or more. Too few measurements could be compared to pass or fail our migration barriers in conducting compounds. The mean error of r²SCAN was 1.56 eV for 3 loosely measured activation energies of guests in films of TiN (205% of their size, with all of ours too high). Such measurements disagree widely, and a film may have open gaps between its grains."], "members": [{"member": "Σ3 (112)[1-10] symmetric tilt boundary", "r²SCAN": 1.72, "PBEsol": 1.56, "RPBE": 1.48}, {"member": "Σ5 (310)[001] symmetric tilt boundary", "r²SCAN": 0.74, "PBEsol": 0.6, "RPBE": 0.61}, {"member": "Σ3 (111)[1-10] symmetric tilt boundary", "note": "For F as an interstitial, at the boundary: its lowest form also has Ir of the clean cell over 0.7 Å from any site, as when the guest pushes an atom aside or takes its place. Its routes don't pass that form, so its barriers assume equilibrium between the forms, and leaving it may take more.", "r²SCAN": 1.08, "PBEsol": 1.01, "RPBE": 1.07}], "agreement": {"margin": 0.05, "all methods": {"on_each_member's_sign": {"agree": 3, "disagree": 0}, "on_each_pair's_order": {"agree": 3, "disagree": 0}}, "PBEsol against r²SCAN": {"on_each_member's_sign": {"agree": 3, "disagree": 0}, "on_each_pair's_order": {"agree": 3, "disagree": 0}, "mean_difference": -0.123, "mean_absolute_difference_as_percent_of_the_mean_size": 10.5, "mean_absolute_difference_in_changes_between_members_as_percent_of_their_mean_size": 9.2}, "RPBE against r²SCAN": {"on_each_member's_sign": {"agree": 3, "disagree": 0}, "on_each_pair's_order": {"agree": 3, "disagree": 0}, "mean_difference": -0.127, "mean_absolute_difference_as_percent_of_the_mean_size": 10.7, "mean_absolute_difference_in_changes_between_members_as_percent_of_their_mean_size": 23.5}}}, {"quantity": "segregation energy of the lowest state, in eV (negative where it's bound)", "methods_and_checks": ["r²SCAN forms and saddles in the DFT code, from a learned potential's search, with the other methods as single points on those structures, scaled to their own lattices. They're at 0 K, with one defect in a small periodic cell. Each migration barrier counts from the lowest state in its own cell, so a boundary that binds the mover can have a higher one than the crystal and still carry more. A migration barrier leaves out the cost of forming the defect. Antisites weren't sought beside a guest, while one of the host's own defects stands for any small group that was found with that atom less or more. Too few measurements could be compared to pass or fail our migration barriers in conducting compounds. The mean error of r²SCAN was 1.56 eV for 3 loosely measured activation energies of guests in films of TiN (205% of their size, with all of ours too high). Such measurements disagree widely, and a film may have open gaps between its grains. The perfect crystal's energy, from which a segregation energy counts, is corrected to a cell of 432 sites, by r²SCAN's change there, in every method. "], "members": [{"member": "Σ3 (112)[1-10] symmetric tilt boundary", "r²SCAN": -2.21, "PBEsol": -2.04, "RPBE": -1.95}, {"member": "Σ5 (310)[001] symmetric tilt boundary", "r²SCAN": -3.84, "PBEsol": -3.66, "RPBE": -3.44}, {"member": "Σ3 (111)[1-10] symmetric tilt boundary", "note": "For F as an interstitial, at the boundary: its lowest form also has Ir of the clean cell over 0.7 Å from any site, as when the guest pushes an atom aside or takes its place. Its routes don't pass that form, so its barriers assume equilibrium between the forms, and leaving it may take more.", "r²SCAN": -3.79, "PBEsol": -3.47, "RPBE": -3.5}], "agreement": {"margin": 0.05, "all methods": {"on_each_member's_sign": {"agree": 3, "disagree": 0}, "on_each_pair's_order": {"agree": 2, "disagree": 1}}, "PBEsol against r²SCAN": {"on_each_member's_sign": {"agree": 3, "disagree": 0}, "on_each_pair's_order": {"agree": 2, "disagree": 0, "too_close_to_tell": 1}, "mean_difference": 0.223, "mean_absolute_difference_as_percent_of_the_mean_size": 6.8, "mean_absolute_difference_in_changes_between_members_as_percent_of_their_mean_size": 9.2}, "RPBE against r²SCAN": {"on_each_member's_sign": {"agree": 3, "disagree": 0}, "on_each_pair's_order": {"agree": 2, "disagree": 0, "too_close_to_tell": 1}, "mean_difference": 0.317, "mean_absolute_difference_as_percent_of_the_mean_size": 9.7, "mean_absolute_difference_in_changes_between_members_as_percent_of_their_mean_size": 8.6}}}, {"quantity": "migration barrier in the easiest direction less the perfect crystal's, in eV", "methods_and_checks": ["r²SCAN forms and saddles in the DFT code, from a learned potential's search, with the other methods as single points on those structures, scaled to their own lattices. They're at 0 K, with one defect in a small periodic cell. Each migration barrier counts from the lowest state in its own cell, so a boundary that binds the mover can have a higher one than the crystal and still carry more. A migration barrier leaves out the cost of forming the defect. Antisites weren't sought beside a guest, while one of the host's own defects stands for any small group that was found with that atom less or more. Too few measurements could be compared to pass or fail our migration barriers in conducting compounds. The mean error of r²SCAN was 1.56 eV for 3 loosely measured activation energies of guests in films of TiN (205% of their size, with all of ours too high). Such measurements disagree widely, and a film may have open gaps between its grains."], "members": [{"member": "Σ3 (112)[1-10] symmetric tilt boundary", "r²SCAN": 1.23, "PBEsol": 1.17, "RPBE": 1.08}, {"member": "Σ5 (310)[001] symmetric tilt boundary", "r²SCAN": 0.25, "PBEsol": 0.21, "RPBE": 0.21}, {"member": "Σ3 (111)[1-10] symmetric tilt boundary", "note": "For F as an interstitial, at the boundary: its lowest form also has Ir of the clean cell over 0.7 Å from any site, as when the guest pushes an atom aside or takes its place. Its routes don't pass that form, so its barriers assume equilibrium between the forms, and leaving it may take more.", "r²SCAN": 0.58, "PBEsol": 0.62, "RPBE": 0.67}], "agreement": {"margin": 0.05, "all methods": {"on_each_member's_sign": {"agree": 3, "disagree": 0}, "on_each_pair's_order": {"agree": 3, "disagree": 0}}, "PBEsol against r²SCAN": {"on_each_member's_sign": {"agree": 3, "disagree": 0}, "on_each_pair's_order": {"agree": 3, "disagree": 0}, "mean_difference": -0.02, "mean_absolute_difference_as_percent_of_the_mean_size": 6.8, "mean_absolute_difference_in_changes_between_members_as_percent_of_their_mean_size": 10.2}, "RPBE against r²SCAN": {"on_each_member's_sign": {"agree": 3, "disagree": 0}, "on_each_pair's_order": {"agree": 3, "disagree": 0}, "mean_difference": -0.0333, "mean_absolute_difference_as_percent_of_the_mean_size": 13.6, "mean_absolute_difference_in_changes_between_members_as_percent_of_their_mean_size": 24.5}}}, {"quantity": "activation energy of that mover's dilute flux in the easiest direction less the perfect crystal's, in eV (with the segregation energy counted)", "methods_and_checks": ["r²SCAN forms and saddles in the DFT code, from a learned potential's search, with the other methods as single points on those structures, scaled to their own lattices. They're at 0 K, with one defect in a small periodic cell. Each migration barrier counts from the lowest state in its own cell, so a boundary that binds the mover can have a higher one than the crystal and still carry more. A migration barrier leaves out the cost of forming the defect. Antisites weren't sought beside a guest, while one of the host's own defects stands for any small group that was found with that atom less or more. Too few measurements could be compared to pass or fail our migration barriers in conducting compounds. The mean error of r²SCAN was 1.56 eV for 3 loosely measured activation energies of guests in films of TiN (205% of their size, with all of ours too high). Such measurements disagree widely, and a film may have open gaps between its grains. The perfect crystal's energy, from which a segregation energy counts, is corrected to a cell of 432 sites, by r²SCAN's change there, in every method. "], "members": [{"member": "Σ3 (112)[1-10] symmetric tilt boundary", "r²SCAN": -0.98, "PBEsol": -0.87, "RPBE": -0.87}, {"member": "Σ5 (310)[001] symmetric tilt boundary", "r²SCAN": -3.59, "PBEsol": -3.45, "RPBE": -3.23}, {"member": "Σ3 (111)[1-10] symmetric tilt boundary", "note": "For F as an interstitial, at the boundary: its lowest form also has Ir of the clean cell over 0.7 Å from any site, as when the guest pushes an atom aside or takes its place. Its routes don't pass that form, so its barriers assume equilibrium between the forms, and leaving it may take more.", "r²SCAN": -3.21, "PBEsol": -2.85, "RPBE": -2.83}], "agreement": {"margin": 0.05, "all methods": {"on_each_member's_sign": {"agree": 3, "disagree": 0}, "on_each_pair's_order": {"agree": 3, "disagree": 0}}, "PBEsol against r²SCAN": {"on_each_member's_sign": {"agree": 3, "disagree": 0}, "on_each_pair's_order": {"agree": 3, "disagree": 0}, "mean_difference": 0.203, "mean_absolute_difference_as_percent_of_the_mean_size": 7.8, "mean_absolute_difference_in_changes_between_members_as_percent_of_their_mean_size": 9.6}, "RPBE against r²SCAN": {"on_each_member's_sign": {"agree": 3, "disagree": 0}, "on_each_pair's_order": {"agree": 3, "disagree": 0}, "mean_difference": 0.283, "mean_absolute_difference_as_percent_of_the_mean_size": 10.9, "mean_absolute_difference_in_changes_between_members_as_percent_of_their_mean_size": 10.3}}}]}